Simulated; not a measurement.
{"material": "P4₁2₁2 TeO₂(100) on P4/nmm LiOH(001)", "family": "junctions of semiconductors and insulators", "design": {"substrate": "LiOH", "film": "TeO2", "fit": 1}, "method": "One abrupt interface between two stoichiometric slabs in vacuum, at 0 K, with the film strained to the substrate. Indices are on the axes of each space group's standard setting. Each crystal was relaxed beforehand in r²SCAN+rVV10 in VASP. The learned potential PET-MAD ranked its faces and endings, and with D3 chose the arrangement, and but for magnetic metals and some other magnets set the film's thinning and inner displacements and each slab's far face, which DFT holds as they are. r²SCAN+rVV10 in our DFT code (PAW, 480 eV, dipole correction) relaxed up to 6 Å on each side of the interface, and the same atoms of each slab alone, for up to three pairs of endings. The values are those of the pair with the highest work of separation less the cost of its two cuts, which is the potential's less what the bare slabs gain in DFT. Band edges are those of the unstrained bulk crystals in HSE06, plus any spin–orbit shift from r²SCAN in VASP, lined up by the atoms' potentials in each slab's middle, and followed to the interface along any field there.", "check_against_measurements": {"summary": "The valence offsets were compared with published measurements on 103 pairs, whatever face was measured, and the conduction offsets on 40, many of them derived from measured gaps. They were 0.91 and 0.93 eV off (root mean square). Half of the valence offsets were within 0.38 eV, but 19 missed by over 1 eV, and the worst by 3.9 eV. Sorted afterwards, those with a face that is said to be made neutral by a partly filled plane, or with a warning of a field, did no better than predicting no change, and those with a gap of over 6 eV were about 1.2 eV off. The work and the dipole are unchecked. About a fifth of the library was added after this comparison: most of its magnets, ordered alloys and semimetals, every crystal of over 24 atoms, and those with Pr, Nd or a noble gas.", "properties": {"valence offset": {"bar": "missed, with a mean error in a change of 0.92 eV, against a bar of 0.35 and 1.76 for predicting no change", "least_change_taken_as_resolved": "0.95 eV"}, "conduction offset": {"bar": "missed, with a mean error in a change of 0.70 eV, against a bar of 0.35 and 1.42 for predicting no change", "least_change_taken_as_resolved": "0.95 eV"}}}, "warnings": ["Nothing tests how far the two crystals would react in time, or whether this interface could be grown. Other faces, endings or oxygen contents can give very different values."], "caution": "Some of these results are doubtful; see the notes after them.", "substrate": {"formula": "LiOH", "space_group": "P4/nmm", "lattice_lengths_A": [3.505, 3.505, 4.086], "face": "(001)", "cells_in_the_ending": 1, "outer_planes_before_relaxing": "H, O at 1.0 Å, Li₂ at 1.8 Å, O at 2.6 Å", "on_the_relaxed_bare_face": "each element's outermost atom lies at a depth of 0.0 Å for H, 1.0 Å for O and 1.8 Å for Li", "hse06_gap_eV": 6.19, "r2scan_rvv10_gap_without_spin_orbit_coupling_eV": 4.93, "spin_orbit_coupling_included": false, "bare_ionisation_energy_eV": 6.0, "bare_electron_affinity_eV": -0.19}, "film": {"formula": "TeO2", "space_group": "P4_12_12", "lattice_lengths_A": [4.776, 4.776, 7.6], "face": "(100)", "cells_in_the_ending": 1, "outer_planes_before_relaxing": "Te, O at 0.5 Å, O₂ at 1.1 Å, O at 1.6 Å (the cut goes through a plane of Te₂, and leaves it partly filled, with Te)", "on_the_relaxed_bare_face": "each element's outermost atom lies at a depth of 0.0 Å for Te and 0.2 Å for O", "note": "The lattice lengths are the unstrained crystal's, and the bare levels the strained film's.", "hse06_gap_eV": 4.13, "r2scan_rvv10_gap_without_spin_orbit_coupling_eV": 3.46, "spin_orbit_coupling_included": true, "bare_ionisation_energy_eV": 6.49, "bare_electron_affinity_eV": 2.36}, "fit": "2 cells of TeO₂(100) on 6 of LiOH(001), with [010] along [110], in 73.7 Å² and 276 atoms; the film is strained by +3.8% and −2.2% in the plane and −2.0% along its normal", "values": {"valence_offset_eV": 0.82, "conduction_offset_eV": -1.24, "work_of_separation_J_per_m2": 0.32, "shortest_distance_across_A": 1.91, "interface_dipole_eV": 1.31, "alignment": "straddling (type I), with the lower conduction edge in TeO₂ and the higher valence edge in TeO₂"}, "standard_errors": {}, "definitions": {"valence_offset_eV": "The film's valence edge less the substrate's.", "conduction_offset_eV": "The film's conduction edge less the substrate's.", "work_of_separation_J_per_m2": "The energy to part the interface into two relaxed slabs, with the film still strained.", "shortest_distance_across_A": "The shortest distance between an atom of the substrate and one of the film.", "interface_dipole_eV": "How far joining raises the film's levels against the substrate's, from where a common vacuum level puts them."}, "search": ["the learned potential PET-MAD, with D3's dispersion, relaxed 32 placings, and has a work of separation of 0.36 J/m² for this one", "LiOH ends, before relaxing and in one cell of its face, in H, O at 1.0 Å, Li₂ at 1.8 Å, O at 2.6 Å", "TeO₂ ends, before relaxing and in one cell of its face, in Te, O at 0.5 Å, O₂ at 1.1 Å, O at 1.6 Å (the cut goes through a plane of Te₂, and leaves it partly filled, with Te)", "TeO₂ is chiral, and the search may have laid it in either hand"], "other_endings": [], "bonding": "shortest distance across 1.91 Å (O–H, the film's atom first); contacts within 1.17 times their covalent radii and 0.7 Å of both atoms' shortest: Te–Li 1.4 per nm² at 2.91 Å", "structure": {"cell_A": [[3.505, 3.505, 0.0], [-10.514, 10.514, 0.0], [0.0, 0.0, 53.76]], "symbols": "H O Li Li O H H O Li Li O H H O Li Li O H H O Li Li O H H O Li Li O H H O Li Li O H H O Li Li O H H O Li Li O H H O Li Li O H H O Li Li O H H O Li Li O H H O Li Li O H H O Li Li O H H O Li Li O H H O Li Li O H H O Li Li O H H O Li Li O H H O Li Li O H H O Li Li O H H O Li Li O H H O Li Li O H H O Li Li O H H O Li Li O H H O Li Li O H H O Li Li O H H O Li Li O H H O Li Li O H H O Li Li O H H O Li Li O H H O Li Li O H Te O O O O Te Te O O O O Te Te O O O O Te Te O O O O Te Te O O O O Te Te O O O O Te Te O O O O Te Te O O O O Te Te O O O O Te Te O O O O Te Te O O O O Te Te O O O O Te Te O O O O Te Te O O O O Te Te O O O O Te Te O O O O Te", "substrate_atoms": 180, "positions_from_the_learned_potential_A": [[-7.01, 8.75, 7.23], [-7.01, 8.76, 8.19], [-3.5, 10.51, 9.03], [-5.26, 8.76, 9.03], [-5.25, 7.01, 9.87], [-5.27, 7.0, 10.83], [-7.02, 8.76, 11.31], [-7.01, 8.76, 12.27], [-7.01, 7.01, 13.11], [-5.26, 8.76, 13.11], [-5.26, 7.01, 13.95], [-5.26, 7.01, 14.91], [-7.01, 8.76, 15.39], [-7.01, 8.76, 16.35], [-7.01, 7.01, 17.19], [-5.26, 8.76, 17.19], [-5.26, 7.01, 18.04], [-5.26, 7.01, 19.0], [-7.01, 8.76, 19.47], [-7.01, 8.76, 20.44], [-7.01, 7.01, 21.28], [-5.26, 8.76, 21.28], [-5.26, 7.01, 22.12], [-5.26, 6.98, 23.08], [-7.13, 8.63, 23.55], [-7.09, 8.68, 24.51], [-3.53, 10.45, 25.38], [-5.27, 8.71, 25.24], [-5.22, 6.97, 26.16], [-5.36, 7.34, 27.04], [-7.01, 12.26, 7.23], [-7.01, 12.26, 8.19], [-7.01, 10.51, 9.03], [-5.26, 12.26, 9.03], [-5.25, 10.51, 9.87], [-5.27, 10.5, 10.83], [-7.02, 12.26, 11.31], [-7.01, 12.27, 12.27], [-7.01, 10.51, 13.11], [-5.26, 12.27, 13.11], [-5.26, 10.51, 13.95], [-5.26, 10.51, 14.91], [-7.01, 12.27, 15.39], [-7.01, 12.27, 16.35], [-7.01, 10.51, 17.19], [-5.26, 12.27, 17.19], [-5.26, 10.51, 18.04], [-5.26, 10.51, 19.0], [-7.01, 12.27, 19.47], [-7.01, 12.27, 20.44], [-7.01, 10.51, 21.28], [-5.26, 12.27, 21.28], [-5.26, 10.51, 22.12], [-5.26, 10.49, 23.08], [-7.28, 12.21, 23.69], [-7.14, 12.21, 24.64], [-7.07, 10.41, 25.34], [-5.33, 12.13, 25.38], [-5.32, 10.39, 26.21], [-5.39, 10.32, 27.17], [-3.5, 5.25, 7.23], [-3.5, 5.25, 8.19], [0.0, 7.01, 9.03], [-1.75, 5.25, 9.03], [-1.75, 3.5, 9.87], [-1.76, 3.49, 10.83], [-3.51, 5.25, 11.31], [-3.5, 5.26, 12.27], [-3.5, 3.5, 13.11], [-1.75, 5.26, 13.11], [-1.75, 3.5, 13.95], [-1.75, 3.5, 14.91], [-3.5, 5.26, 15.39], [-3.5, 5.26, 16.35], [-3.5, 3.5, 17.19], [-1.75, 5.26, 17.19], [-1.75, 3.5, 18.04], [-1.75, 3.5, 19.0], [-3.5, 5.26, 19.47], [-3.5, 5.26, 20.44], [-3.5, 3.5, 21.28], [-1.75, 5.26, 21.28], [-1.75, 3.5, 22.12], [-1.79, 3.53, 23.08], [-3.45, 5.39, 23.47], [-3.44, 5.32, 24.43], [-3.39, 3.56, 25.23], [-1.66, 5.29, 25.24], [-1.68, 3.56, 26.04], [-1.48, 3.64, 26.98], [-3.5, 8.75, 7.23], [-3.5, 8.76, 8.19], [-3.5, 7.01, 9.03], [-1.75, 8.76, 9.03], [-1.75, 7.01, 9.87], [-1.76, 7.0, 10.83], [-3.51, 8.76, 11.31], [-3.5, 8.76, 12.27], [-3.5, 7.01, 13.11], [-5.26, 5.26, 13.11], [-1.75, 7.01, 13.95], [-1.75, 7.01, 14.91], [-3.5, 8.76, 15.39], [-3.5, 8.76, 16.35], [-3.5, 7.01, 17.19], [-5.26, 5.26, 17.19], [-1.75, 7.01, 18.04], [-1.75, 7.01, 19.0], [-3.5, 8.76, 19.47], [-3.5, 8.76, 20.44], [-3.5, 7.01, 21.28], [-5.26, 5.26, 21.28], [-1.75, 7.01, 22.12], [-1.75, 6.98, 23.08], [-3.44, 8.69, 23.56], [-3.46, 8.73, 24.52], [-3.43, 6.99, 25.4], [-5.17, 5.26, 25.26], [-1.63, 7.02, 26.12], [-1.23, 6.83, 26.98], [-0.0, 1.74, 7.23], [0.0, 1.75, 8.19], [-7.01, 14.01, 9.03], [-8.76, 12.26, 9.03], [-8.76, 10.51, 9.87], [-8.77, 10.5, 10.83], [-0.01, 1.75, 11.31], [-0.0, 1.75, 12.27], [0.0, 0.0, 13.11], [1.75, 1.75, 13.11], [-8.76, 10.51, 13.95], [-8.76, 10.51, 14.91], [-0.0, 1.75, 15.39], [-0.0, 1.75, 16.35], [0.0, 0.0, 17.19], [1.75, 1.75, 17.19], [-8.76, 10.51, 18.04], [-8.76, 10.51, 19.0], [-0.0, 1.75, 19.47], [-0.0, 1.75, 20.44], [0.0, 0.0, 21.28], [1.75, 1.75, 21.28], [-8.76, 10.51, 22.12], [-8.77, 10.48, 23.08], [0.09, 1.58, 23.58], [0.02, 1.64, 24.53], [3.41, 3.45, 25.32], [1.63, 1.68, 25.59], [-8.83, 10.35, 26.3], [-8.38, 10.18, 27.13], [-0.0, 5.25, 7.23], [0.0, 5.25, 8.19], [0.0, 3.5, 9.03], [1.75, 5.25, 9.03], [1.76, 3.5, 9.87], [1.74, 3.49, 10.83], [-0.01, 5.25, 11.31], [0.0, 5.26, 12.27], [-0.0, 3.5, 13.11], [-1.75, 1.75, 13.11], [1.75, 3.5, 13.95], [1.75, 3.5, 14.91], [0.0, 5.26, 15.39], [0.0, 5.26, 16.35], [-0.0, 3.5, 17.19], [-1.75, 1.75, 17.19], [1.75, 3.5, 18.04], [1.75, 3.5, 19.0], [0.0, 5.26, 19.47], [0.0, 5.26, 20.44], [-0.0, 3.5, 21.28], [-1.75, 1.75, 21.28], [1.75, 3.5, 22.12], [1.71, 3.59, 23.08], [0.14, 5.36, 23.44], [0.1, 5.28, 24.39], [-0.02, 3.5, 25.1], [-1.74, 1.79, 25.39], [1.6, 3.55, 26.28], [0.97, 3.78, 26.99], [-5.1, 11.09, 46.53], [-1.68, 5.6, 46.28], [-4.38, 6.0, 45.57], [-4.4, 9.53, 45.77], [-2.9, 3.44, 45.04], [-2.99, 5.4, 44.55], [-5.26, 8.02, 44.38], [-3.52, 7.81, 43.68], [-4.35, 4.47, 43.22], [-5.83, 9.49, 43.27], [-6.01, 6.82, 42.83], [-2.26, 8.57, 42.12], [-5.09, 10.98, 42.0], [-1.61, 5.96, 41.36], [-4.25, 5.99, 40.93], [-4.47, 9.6, 40.85], [-2.65, 3.53, 40.39], [-2.9, 5.32, 39.78], [-5.34, 8.13, 39.59], [-3.58, 7.89, 38.95], [-0.93, 7.93, 38.6], [-5.97, 9.56, 38.52], [-6.04, 6.87, 38.04], [-2.28, 8.58, 37.44], [-5.09, 11.03, 37.25], [-1.6, 6.02, 36.62], [-4.25, 5.99, 36.25], [-4.47, 9.6, 36.17], [-2.65, 3.53, 35.71], [-2.9, 5.32, 35.1], [-5.34, 8.13, 34.91], [-3.58, 7.89, 34.27], [-0.93, 7.93, 33.92], [-5.97, 9.56, 33.84], [-5.95, 6.83, 33.33], [-2.28, 8.53, 32.73], [-5.02, 11.07, 32.71], [-1.65, 5.93, 31.8], [-4.28, 5.76, 31.41], [-4.43, 9.68, 31.56], [-2.64, 3.42, 30.79], [-2.91, 5.19, 30.24], [-5.49, 8.24, 30.4], [-3.58, 7.95, 29.76], [-4.47, 4.56, 28.81], [-5.98, 9.61, 29.26], [-6.08, 7.0, 28.78], [-2.64, 8.71, 28.26], [0.15, 5.83, 46.53], [-6.94, 10.85, 46.28], [-9.63, 11.26, 45.57], [0.86, 4.28, 45.77], [-8.15, 8.7, 45.04], [-8.25, 10.65, 44.55], [-0.0, 2.77, 44.38], [1.74, 2.55, 43.68], [-9.61, 9.72, 43.22], [-0.58, 4.23, 43.27], [-0.76, 1.56, 42.83], [3.0, 3.32, 42.12], [0.16, 5.72, 42.0], [-6.87, 11.21, 41.36], [-9.51, 11.24, 40.93], [0.78, 4.34, 40.85], [-7.91, 8.79, 40.39], [-8.16, 10.58, 39.78], [-0.09, 2.87, 39.59], [1.68, 2.63, 38.95], [-6.18, 13.18, 38.6], [-0.71, 4.31, 38.52], [-0.78, 1.61, 38.04], [2.98, 3.32, 37.44], [0.17, 5.77, 37.25], [-6.85, 11.27, 36.62], [-9.51, 11.24, 36.25], [0.78, 4.34, 36.17], [-7.91, 8.79, 35.71], [-8.16, 10.58, 35.1], [-0.09, 2.87, 34.91], [1.68, 2.63, 34.27], [-6.18, 13.18, 33.92], [-0.71, 4.31, 33.84], [-0.76, 1.59, 33.31], [3.04, 3.33, 32.68], [0.12, 5.66, 32.43], [-6.71, 11.39, 31.93], [-9.42, 11.1, 31.53], [0.63, 4.23, 31.35], [-7.61, 8.88, 31.28], [-7.95, 10.54, 30.4], [0.01, 2.86, 29.84], [2.0, 2.88, 29.67], [-9.25, 9.41, 29.23], [-0.39, 4.09, 28.58], [0.07, 1.31, 28.27], [-7.24, 13.48, 28.19]], "relaxed_positions_A": [[-7.01, 8.75, 7.23], [-7.01, 8.76, 8.19], [-3.5, 10.51, 9.03], [-5.26, 8.76, 9.03], [-5.25, 7.01, 9.87], [-5.27, 7.0, 10.83], [-7.02, 8.76, 11.31], [-7.01, 8.76, 12.27], [-7.01, 7.01, 13.11], [-5.26, 8.76, 13.11], [-5.26, 7.01, 13.95], [-5.26, 7.01, 14.91], [-7.01, 8.76, 15.39], [-7.01, 8.76, 16.35], [-7.01, 7.01, 17.19], [-5.26, 8.76, 17.19], [-5.26, 7.01, 18.04], [-5.26, 7.01, 19.0], [-7.01, 8.76, 19.47], [-7.01, 8.76, 20.44], [-7.01, 7.01, 21.28], [-5.26, 8.76, 21.28], [-5.26, 7.01, 22.12], [-5.26, 6.99, 23.08], [-7.14, 8.62, 23.57], [-7.1, 8.68, 24.52], [-3.54, 10.45, 25.42], [-5.28, 8.7, 25.27], [-5.22, 6.98, 26.19], [-5.37, 7.34, 27.07], [-7.01, 12.26, 7.23], [-7.01, 12.26, 8.19], [-7.01, 10.51, 9.03], [-5.26, 12.26, 9.03], [-5.25, 10.51, 9.87], [-5.27, 10.5, 10.83], [-7.02, 12.26, 11.31], [-7.01, 12.27, 12.27], [-7.01, 10.51, 13.11], [-5.26, 12.27, 13.11], [-5.26, 10.51, 13.95], [-5.26, 10.51, 14.91], [-7.01, 12.27, 15.39], [-7.01, 12.27, 16.35], [-7.01, 10.51, 17.19], [-5.26, 12.27, 17.19], [-5.26, 10.51, 18.04], [-5.26, 10.51, 19.0], [-7.01, 12.27, 19.47], [-7.01, 12.27, 20.44], [-7.01, 10.51, 21.28], [-5.26, 12.27, 21.28], [-5.26, 10.51, 22.12], [-5.26, 10.49, 23.08], [-7.29, 12.23, 23.73], [-7.15, 12.21, 24.68], [-7.07, 10.4, 25.38], [-5.34, 12.13, 25.42], [-5.32, 10.38, 26.22], [-5.39, 10.31, 27.19], [-3.5, 5.25, 7.23], [-3.5, 5.25, 8.19], [0.0, 7.01, 9.03], [-1.75, 5.25, 9.03], [-1.75, 3.5, 9.87], [-1.76, 3.49, 10.83], [-3.51, 5.25, 11.31], [-3.5, 5.26, 12.27], [-3.5, 3.5, 13.11], [-1.75, 5.26, 13.11], [-1.75, 3.5, 13.95], [-1.75, 3.5, 14.91], [-3.5, 5.26, 15.39], [-3.5, 5.26, 16.35], [-3.5, 3.5, 17.19], [-1.75, 5.26, 17.19], [-1.75, 3.5, 18.04], [-1.75, 3.5, 19.0], [-3.5, 5.26, 19.47], [-3.5, 5.26, 20.44], [-3.5, 3.5, 21.28], [-1.75, 5.26, 21.28], [-1.75, 3.5, 22.12], [-1.76, 3.54, 23.08], [-3.45, 5.41, 23.51], [-3.45, 5.32, 24.46], [-3.4, 3.55, 25.26], [-1.67, 5.29, 25.28], [-1.69, 3.56, 26.07], [-1.48, 3.62, 27.01], [-3.5, 8.75, 7.23], [-3.5, 8.76, 8.19], [-3.5, 7.01, 9.03], [-1.75, 8.76, 9.03], [-1.75, 7.01, 9.87], [-1.76, 7.0, 10.83], [-3.51, 8.76, 11.31], [-3.5, 8.76, 12.27], [-3.5, 7.01, 13.11], [-5.26, 5.26, 13.11], [-1.75, 7.01, 13.95], [-1.75, 7.01, 14.91], [-3.5, 8.76, 15.39], [-3.5, 8.76, 16.35], [-3.5, 7.01, 17.19], [-5.26, 5.26, 17.19], [-1.75, 7.01, 18.04], [-1.75, 7.01, 19.0], [-3.5, 8.76, 19.47], [-3.5, 8.76, 20.44], [-3.5, 7.01, 21.28], [-5.26, 5.26, 21.28], [-1.75, 7.01, 22.12], [-1.72, 6.99, 23.08], [-3.43, 8.68, 23.58], [-3.46, 8.73, 24.54], [-3.43, 6.99, 25.45], [-5.17, 5.26, 25.3], [-1.63, 7.01, 26.17], [-1.22, 6.82, 27.02], [-0.0, 1.74, 7.23], [0.0, 1.75, 8.19], [-7.01, 14.01, 9.03], [-8.76, 12.26, 9.03], [-8.76, 10.51, 9.87], [-8.77, 10.5, 10.83], [-0.01, 1.75, 11.31], [0.0, 1.75, 12.27], [0.0, 0.0, 13.11], [1.75, 1.75, 13.11], [-8.76, 10.51, 13.95], [-8.76, 10.51, 14.91], [0.0, 1.75, 15.39], [0.0, 1.75, 16.35], [0.0, 0.0, 17.19], [1.75, 1.75, 17.19], [-8.76, 10.51, 18.04], [-8.76, 10.51, 19.0], [0.0, 1.75, 19.47], [0.0, 1.75, 20.44], [0.0, 0.0, 21.28], [1.75, 1.75, 21.28], [-8.76, 10.51, 22.12], [-8.75, 10.46, 23.08], [0.12, 1.56, 23.62], [0.02, 1.63, 24.58], [3.4, 3.45, 25.39], [1.63, 1.68, 25.65], [-8.82, 10.35, 26.35], [-8.37, 10.17, 27.19], [-0.0, 5.25, 7.23], [0.0, 5.25, 8.19], [0.0, 3.5, 9.03], [1.75, 5.25, 9.03], [1.76, 3.5, 9.87], [1.74, 3.49, 10.83], [-0.01, 5.25, 11.31], [0.0, 5.26, 12.27], [0.0, 3.5, 13.11], [-1.75, 1.75, 13.11], [1.75, 3.5, 13.95], [1.75, 3.5, 14.91], [0.0, 5.26, 15.39], [0.0, 5.26, 16.35], [0.0, 3.5, 17.19], [-1.75, 1.75, 17.19], [1.75, 3.5, 18.04], [1.75, 3.5, 19.0], [0.0, 5.26, 19.47], [0.0, 5.26, 20.44], [0.0, 3.5, 21.28], [-1.75, 1.75, 21.28], [1.75, 3.5, 22.12], [1.72, 3.59, 23.08], [0.14, 5.37, 23.45], [0.08, 5.28, 24.41], [-0.02, 3.49, 25.15], [-1.75, 1.78, 25.42], [1.59, 3.55, 26.31], [0.98, 3.78, 27.03], [-5.1, 11.09, 46.55], [-1.68, 5.6, 46.31], [-4.37, 6.0, 45.6], [-4.4, 9.54, 45.8], [-2.89, 3.44, 45.06], [-2.99, 5.4, 44.57], [-5.26, 8.03, 44.4], [-3.51, 7.81, 43.7], [-4.35, 4.47, 43.24], [-5.83, 9.49, 43.3], [-6.01, 6.82, 42.85], [-2.25, 8.58, 42.14], [-5.09, 10.98, 42.02], [-1.61, 5.96, 41.39], [-4.25, 5.99, 40.96], [-4.47, 9.6, 40.88], [-2.64, 3.54, 40.42], [-2.9, 5.33, 39.81], [-5.34, 8.13, 39.62], [-3.58, 7.89, 38.97], [-0.92, 7.93, 38.62], [-5.97, 9.56, 38.54], [-6.04, 6.87, 38.06], [-2.27, 8.58, 37.46], [-5.09, 11.03, 37.28], [-1.59, 6.02, 36.64], [-4.25, 5.99, 36.28], [-4.47, 9.6, 36.2], [-2.64, 3.54, 35.73], [-2.9, 5.33, 35.13], [-5.34, 8.13, 34.93], [-3.58, 7.89, 34.29], [-0.92, 7.93, 33.94], [-5.97, 9.56, 33.86], [-5.95, 6.83, 33.37], [-2.28, 8.54, 32.77], [-5.02, 11.06, 32.74], [-1.65, 5.93, 31.85], [-4.28, 5.77, 31.45], [-4.43, 9.69, 31.59], [-2.66, 3.44, 30.84], [-2.9, 5.21, 30.31], [-5.47, 8.25, 30.43], [-3.57, 7.96, 29.81], [-4.47, 4.57, 28.86], [-5.97, 9.6, 29.29], [-6.05, 6.99, 28.82], [-2.63, 8.71, 28.31], [0.16, 5.83, 46.55], [-6.94, 10.86, 46.31], [-9.63, 11.26, 45.6], [0.86, 4.28, 45.8], [-8.15, 8.7, 45.06], [-8.25, 10.65, 44.57], [-0.0, 2.77, 44.4], [1.74, 2.55, 43.7], [-9.6, 9.73, 43.24], [-0.57, 4.23, 43.3], [-0.75, 1.56, 42.85], [3.0, 3.32, 42.14], [0.17, 5.73, 42.02], [-6.86, 11.21, 41.39], [-9.51, 11.24, 40.96], [0.79, 4.34, 40.88], [-7.9, 8.79, 40.42], [-8.15, 10.58, 39.81], [-0.08, 2.87, 39.62], [1.68, 2.63, 38.97], [-6.18, 13.19, 38.62], [-0.71, 4.31, 38.54], [-0.78, 1.61, 38.06], [2.98, 3.33, 37.46], [0.17, 5.77, 37.28], [-6.85, 11.27, 36.64], [-9.51, 11.24, 36.28], [0.79, 4.34, 36.2], [-7.9, 8.79, 35.73], [-8.15, 10.58, 35.13], [-0.08, 2.87, 34.93], [1.68, 2.63, 34.29], [-6.18, 13.19, 33.94], [-0.71, 4.31, 33.86], [-0.76, 1.59, 33.33], [3.04, 3.33, 32.72], [0.12, 5.67, 32.48], [-6.71, 11.38, 31.97], [-9.42, 11.11, 31.56], [0.63, 4.26, 31.38], [-7.62, 8.88, 31.31], [-7.95, 10.54, 30.46], [0.01, 2.87, 29.92], [1.98, 2.87, 29.71], [-9.27, 9.43, 29.28], [-0.4, 4.09, 28.64], [0.03, 1.31, 28.34], [-7.25, 13.49, 28.26]], "largest_force_eV_per_A": 0.052}, "notes_on_the_results": {"warnings": ["TeO₂'s bare levels, and so the dipole, are those of its partly filled plane, and may be far from a real surface's. So may the line-up, where the crystals hardly bond."]}, "run_times": ["structure search with the learned potential PET-MAD and D3 (276 atoms): 808 s on 16 vCPUs (Intel Xeon).", "r²SCAN+rVV10 potentials and edges of a bulk crystal in our DFT code, 2 runs (6 to 12 atoms): 3 to 5 s each on 16 vCPUs (AMD EPYC).", "HSE06 band edges of a bulk crystal in our DFT code, 2 runs (6 to 12 atoms): 5 to 10 s each on 16 vCPUs (AMD EPYC).", "r²SCAN+rVV10 relaxation of a slab in our DFT code, 3 runs (96 to 276 atoms): 285 to 1,196 s each on 16 vCPUs (Intel Xeon).", "r²SCAN+rVV10 single point of a slab in our DFT code, 3 runs (96 to 276 atoms): 55 to 1,009 s each on 16 vCPUs (Intel Xeon)."]}